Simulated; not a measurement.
{"series": "Adsorption of NH2 on hydroxylated (0001) faces of semiconductors", "what_changes": "the compound", "about": "These values are gathered from the members' own records, and the series may have further members that aren't given here. A pair of members is compared in the methods that have both. The methods disagree on it if two put it in opposite orders, each by more than any stated margin, and it's otherwise too close to tell if one is within that margin. Signs are counted likewise. A percentage is null where the mean size is within the margin. Agreement between methods doesn't show that they're right.", "quantities": [{"quantity": "adsorption energy, in eV", "methods_and_checks": ["Plane-wave PAW DFT, with one adsorbate in a periodic slab's cell. A learned potential proposed the poses, r²SCAN+rVV10 relaxed the best, and the other functionals took its lowest structure, which they relaxed again on metals and left as it was elsewhere, so another form may be lower in them. Each value is for the lowest structure found in which the adsorbate stays whole, counted from the clean slab and the free adsorbate, and is negative for binding. A member that reacted in every start, or in effect in its lowest structure, is missing. Reactions weren't searched for and no barrier was calculated, so a member with no remark on a lower product may be only metastable too. Members can also differ in their cell, as each one's coverage shows, and unlike surfaces in their slab's thickness and in how fully they're ended."], "members": [{"member": "4H-SiC(0001), with one OH on each top Si atom", "note": "1.0 per nm²; hydrogen-bonded; its class is unchecked against measurements", "r²SCAN+rVV10": -0.35, "rev-vdW-DF2": -0.36, "RPBE-D3": -0.27, "HSE06-D3": -0.31, "ωB97M-V": -0.27}, {"member": "AlN(0001), with OH on three in four of the top Al atoms and H₂O on the rest", "note": "1.0 per nm²; hydrogen-bonded; counted from a metastable form of the clean slab; its class is unchecked against measurements", "r²SCAN+rVV10": -0.49, "rev-vdW-DF2": -0.49, "RPBE-D3": -0.42, "HSE06-D3": -0.43, "ωB97M-V": -0.33}, {"member": "GaN(0001), with OH on three in four of the top Ga atoms and H₂O on the rest", "note": "1.0 per nm²; hydrogen-bonded; counted from a metastable form of the clean slab; its class is unchecked against measurements", "r²SCAN+rVV10": -0.38, "rev-vdW-DF2": -0.38, "RPBE-D3": -0.32, "HSE06-D3": -0.33, "ωB97M-V": -0.27}, {"member": "hydroxylated wurtzite ZnO(0001), with 5.6 bridging OH per nm²", "note": "0.9 per nm²; N bonded to the surface's Zn at 2.06 Å; its class is unchecked against measurements; its own record has a doubt", "r²SCAN+rVV10": -0.93, "rev-vdW-DF2": -1.1, "RPBE-D3": -1.1, "HSE06-D3": -0.24}], "agreement": {"margin": 0.05, "all methods": {"on_each_member's_sign": {"agree": 4, "disagree": 0}, "on_each_pair's_order": {"agree": 2, "disagree": 3, "too_close_to_tell": 1}}, "rev-vdW-DF2 against r²SCAN+rVV10": {"on_each_member's_sign": {"agree": 4, "disagree": 0}, "on_each_pair's_order": {"agree": 5, "disagree": 0, "too_close_to_tell": 1}, "mean_difference": -0.045, "mean_absolute_difference_as_percent_of_the_mean_size": 8.4, "mean_absolute_difference_in_changes_between_members_as_percent_of_their_mean_size": 28.1}, "RPBE-D3 against r²SCAN+rVV10": {"on_each_member's_sign": {"agree": 4, "disagree": 0}, "on_each_pair's_order": {"agree": 5, "disagree": 0, "too_close_to_tell": 1}, "mean_difference": 0.01, "mean_absolute_difference_as_percent_of_the_mean_size": 17.7, "mean_absolute_difference_in_changes_between_members_as_percent_of_their_mean_size": 41.1}, "HSE06-D3 against r²SCAN+rVV10": {"on_each_member's_sign": {"agree": 4, "disagree": 0}, "on_each_pair's_order": {"agree": 2, "disagree": 3, "too_close_to_tell": 1}, "mean_difference": 0.21, "mean_absolute_difference_as_percent_of_the_mean_size": 39.1, "mean_absolute_difference_in_changes_between_members_as_percent_of_their_mean_size": 105.9}, "ωB97M-V against r²SCAN+rVV10": {"on_each_member's_sign": {"agree": 3, "disagree": 0}, "on_each_pair's_order": {"agree": 2, "disagree": 0, "too_close_to_tell": 1}, "mean_difference": 0.117, "mean_absolute_difference_as_percent_of_the_mean_size": 28.7, "mean_absolute_difference_in_changes_between_members_as_percent_of_their_mean_size": 57.1}}}]}